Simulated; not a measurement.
{"property": "how strain changes a point defect's energies", "host": "bixbyite In2O3", "formula": "In2O3", "defect": "C on a site of O paired with N on a site of O", "symbol": "C_O–N_O", "method": "Plane-wave PAW DFT, in a supercell of 160 sites with one k-point away from Γ, Gaussian smearing of 0.01 eV and no symmetry, at 0 K and without vibrations, dispersion or spin–orbit coupling. Each charge starts from its own lowest site, structure and spin, which a search of many sites, rebonded shapes and random moves had found in r²SCAN and HSE06, without strain and with an older build. HSE06 relaxed the atoms to 0.005 eV/Å without strain, and to 0.01 at each strain of the series. DD-r²SCAN and r²SCAN each moved the atoms again, without strain. Each method has its own lattice and elastic constants, and its cutoff's middle is 510 eV in HSE06, 570 eV in DD-r²SCAN and 570 eV in r²SCAN. DD-r²SCAN is a dielectric-dependent global hybrid on r²SCAN, whose 23.2% of exact exchange is the inverse of r²SCAN's optical permittivity. Each relaxed cell was searched for lower electronic states. A strained one starts from the unstrained structure and magnetic order, so another form may come lower under strain. Dipoles come from the stress less the perfect supercell's, averaged over the defect's own symmetry. Charged formation energies have Kumagai and Oba's correction, with r²SCAN's static permittivity and its slope in the strain. Their dipoles take the band edge's own slope, in place of the program's estimated offset.", "known_error": "Against measurements, and as a share of their mean size, HSE06 missed the volumes of 12 dopants in Si, Ge, GaAs and diamond by 20% on average, the pressure shifts of 16 levels in Si, Ge, GaAs and InP by 19%, and the traceless dipoles of 6 defects in Si and diamond by 26%, with every clear sign right. Most of those levels' shifts are largely the band's own. No other host was checked, and so no oxide or nitride.", "definitions": "Strain and stress are positive in tension. The conventional cell's a lies along x and its b in the plane of x and y, and tensors are listed as xx, yy, zz, yz, xz and xy. The elastic dipole is minus the formation energy's slope in the strain, with the atoms' chemical potentials fixed. The relaxation volume is that energy's slope in the pressure, where 1 Å³ is 6.24 meV/GPa. It's the crystal's change of volume at a fixed number of sites. An atom's listed neighbours are only its nearest, and may leave out bonds that are over about a tenth longer. A charged defect's values depend on where its electrons go, and have the Fermi level tied to the valence band's top unless they name the conduction band. Where a strain splits either edge, dipoles and slopes take its mean, while the series takes the highest valence state and the lowest conduction one. Under biaxial strain the crystal is a film on the named plane with a free face, and under uniaxial stress a bar along the named direction with free sides, both by linear elasticity. Slopes are for the printed orientation under each equivalent plane or direction. The series takes at each sign the one that lowers the energy most, as if the defect could turn. The values hold only for the printed form and its copies under the host's symmetry. Any form on an unlike site or along an unlike bond wasn't strained, though it can lie close in energy and have slopes of the other sign.", "notes": ["By the search it can also take the charge +5, at which it wasn't strained."], "host_crystal": {"space_group": "Ia-3", "a_b_c_Å": {"HSE06": [10.139, 10.139, 10.139], "DD-r²SCAN": [10.079, 10.079, 10.079], "r²SCAN": [10.157, 10.157, 10.157]}, "volume_per_atom_Å3": {"HSE06": 13.03, "DD-r²SCAN": 12.8, "r²SCAN": 13.1}, "bulk_modulus_GPa": {"HSE06": 171, "DD-r²SCAN": 186, "r²SCAN": 169}, "elastic_constants_in_HSE06_GPa": {"C11": 260, "C12": 127, "C44": 67}, "band_gap_eV": {"HSE06": 2.64, "DD-r²SCAN": 3.67, "r²SCAN": 1.67}, "gap_under_pressure_meV_per_GPa": {"HSE06": 37.1, "DD-r²SCAN": 35.6, "r²SCAN": 33.7}, "dipole_to_add_per_unit_charge_for_the_conduction_band_in_HSE06_eV": [6.3, 6.3, 6.3, 0.0, 0.0, 0.0]}, "states": [{"charge": 3, "net_spin_μB": 0, "structure_in_HSE06": {"point_group_within_0.1_Å": "1", "in_words": "One N has 1 C at 1.29 Å and 2 In at 2.21 to 2.23 Å, and lies 0.87 Å from a site of O, which in the perfect crystal has 4 neighbours at a mean 2.18 Å. One C lies between the sites, with 1 N at 1.29 Å and 2 O at 1.31 to 1.34 Å. A site of O, which in the perfect crystal has 4 neighbours at a mean 2.18 Å, is empty, with 1 In at 1.65 Å, 1 In at 2.06 Å and 2 In at 2.30 to 2.38 Å from its middle. The host's other largest moves are In by 0.63 Å, O by 0.46 Å, In by 0.35 Å and O by 0.33 Å.", "nearest_atoms_Å": ["N 0.84 0.79 -0.05", "C 0.26 1.45 -0.99", "O -0.89 1.14 -1.56", "O 0.81 2.53 -1.54", "In -0.28 -1.14 0.12", "In 0.02 -3.17 2.50", "In 2.73 1.92 -0.17", "In -2.61 -3.23 -0.38", "In -2.62 -0.93 2.31", "In -0.03 1.93 -3.52"]}, "Bader_charges_and_volumes_in_HSE06": "N -1.44 e and 12.9 Å³; C +1.96 e and 3.5 Å³; the perfect host's In +1.97 e and 12.1 Å³; the perfect host's O -1.32 e and 13.6 Å³", "elastic_dipole_eV": {"HSE06": [14.3, 14.9, 14.1, 1.5, -0.6, -0.8], "DD-r²SCAN": [14.1, 14.8, 13.8, 1.6, -1.0, -0.9], "r²SCAN": [14.5, 14.9, 14.3, 1.4, -0.8, -0.5]}, "relaxation_volume_Å3": {"HSE06": 13.5, "DD-r²SCAN": 12.3, "r²SCAN": 13.8}, "relaxation_volume_with_the_Fermi_level_at_the_conduction_band_Å3": {"HSE06": 31.3, "DD-r²SCAN": 29.4, "r²SCAN": 30.0}, "slopes_of_the_formation_energy": {"meV_per_%_of_biaxial_strain": {"(0 0 1)": {"HSE06": -155, "DD-r²SCAN": -150, "r²SCAN": -152}, "(0 1 0)": {"HSE06": -139, "DD-r²SCAN": -130, "r²SCAN": -139}, "(1 0 0)": {"HSE06": -150, "DD-r²SCAN": -144, "r²SCAN": -147}}, "meV_per_%_of_strain_under_uniaxial_stress": {"[1 1 0]": {"HSE06": -41, "DD-r²SCAN": -40, "r²SCAN": -45}, "[1 -1 0]": {"HSE06": -63, "DD-r²SCAN": -63, "r²SCAN": -58}, "[1 0 -1]": {"HSE06": -55, "DD-r²SCAN": -57, "r²SCAN": -58}, "[1 0 1]": {"HSE06": -38, "DD-r²SCAN": -32, "r²SCAN": -37}, "[0 1 -1]": {"HSE06": -30, "DD-r²SCAN": -29, "r²SCAN": -31}, "[0 1 1]": {"HSE06": -71, "DD-r²SCAN": -71, "r²SCAN": -68}}}}], "agreement_of_the_methods": "Each of the defect's volumes and slopes has 3 methods. Of the 11 that aren't close to zero, they agree on every sign, and their range is a median 6% of the largest size.", "series_in_HSE06": {"hydrostatic_pressure": {"volume_change_%": [-1.5, 0.0, 1.5], "pressure_GPa": [2.66, 0.0, -2.47], "band_gap_eV": [2.734, 2.637, 2.543], "charge_+3": {"change_in_formation_energy_meV": [206, 0, -216], "the_same_at_the_conduction_band_meV": [496, 0, -500], "mean_distance_from_N_to_its_1_nearest_C_Å": [1.285, 1.287, 1.29], "mean_distance_from_C_to_its_1_nearest_N_Å": [1.285, 1.287, 1.29]}}, "biaxial_strain_on_(0 0 1)_unless_another_is_named": {"strain_%": [-2.0, -1.0, 0.0, 1.0, 2.0], "stress_GPa": [-5.54, -2.7, 0.0, 2.56, 4.99], "volume_change_per_unit_strain": 1.02, "band_gap_eV": [2.72, 2.685, 2.637, 2.558, 2.467], "rise_of_the_valence_top_beyond_its_mean_slope_meV": [38, 15, 0, 13, 33], "charge_+3": {"plane": ["(0 1 0)", "(0 1 0)", null, "(0 0 1)", "(0 0 1)"], "change_in_formation_energy_meV": [343, 170, 0, -126, -253], "the_same_at_the_conduction_band_meV": [591, 313, 0, -365, -764], "mean_distance_from_N_to_its_1_nearest_C_Å": [1.285, 1.286, 1.287, 1.29, 1.293], "mean_distance_from_C_to_its_1_nearest_N_Å": [1.285, 1.286, 1.287, 1.29, 1.293]}}, "uniaxial_stress_along_[1 1 0]_unless_another_is_named": {"strain_%": [-1.0, 0.0, 1.0], "stress_GPa": [-1.81, 0.0, 1.74], "volume_change_per_unit_strain": 0.35, "band_gap_eV": [2.654, 2.637, 2.612], "rise_of_the_valence_top_beyond_its_mean_slope_meV": [5, 0, 3], "charge_+3": {"direction": ["[0 1 -1]", null, "[0 1 1]"], "change_in_formation_energy_meV": [39, 0, -68], "the_same_at_the_conduction_band_meV": [88, 0, -144], "mean_distance_from_N_to_its_1_nearest_C_Å": [1.288, 1.287, 1.288], "mean_distance_from_C_to_its_1_nearest_N_Å": [1.288, 1.287, 1.288]}}}, "run_times": ["HSE06 relaxation and search for lower states of the perfect supercell, in the DFT code (160 atoms): 33 s on one H200.", "HSE06 relaxation and search for lower states, in the DFT code (160 atoms): 51 s on one H100.", "HSE06 relaxations and searches for lower states under strain of the perfect supercell, in the DFT code (160 atoms): 53 s on one H100.", "HSE06 relaxations and searches for lower states under strain of the perfect supercell, in the DFT code, 4 runs (160 atoms): 51 to 116 s each on one H200.", "HSE06 relaxations and searches for lower states under strain, in the DFT code (160 atoms): 237 s on one H100.", "DD-r²SCAN relaxation and search for lower states of the perfect supercell, in the DFT code (160 atoms): 50 s on one H100.", "DD-r²SCAN relaxation and search for lower states, in the DFT code (160 atoms): 47 s on one H100.", "r²SCAN relaxation and search for lower states of the perfect supercell, in the DFT code (160 atoms): 91 s on 16 vCPUs (AMD EPYC).", "r²SCAN relaxation and search for lower states, in the DFT code (160 atoms): 142 s on 16 vCPUs (Intel Xeon)."]}